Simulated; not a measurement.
{"property": "nucleation of a metal on a surface: a small cluster, flat against heaped", "metal": "Ni", "atoms": 5, "substrate": "monolayer WS₂", "series": ["Ni clusters on monolayer WS₂, by the number of atoms", "Clusters of 5 atoms on monolayer WS₂, by the metal", "Clusters of 5 Ni atoms, by the substrate"], "slab": "It's one free-standing layer. Its cell has 48 atoms.", "method": "Plane-wave PAW DFT, with a dipole correction, a 2×2 k-mesh and 0.03 eV of Gaussian smearing, from which the energies are extrapolated to none. r²SCAN+rVV10 (cutoff 510 eV) chose the structures. PBEsol (420 eV) and rev-vdW-DF2 (420 eV) relaxed those again wherever they give a value, with no wider search. Each of these has its own lattice constant. In the DFT code each final energy had a search for lower electronic states with collinear spins, which doesn't try every magnetic order. There is no spin–orbit, zero-point or thermal term, and no vibrations were calculated. The free atom is in each method's lowest state, which needn't be the real atom's.", "search": "The learned potentials PET-MAD-S v1.6.0 and PET-OMat-S v1.0.0 (with D3) and a third one relaxed 470 random, grown and altered starts, and any that split or came within 4.3 Å of its periodic image was dropped. r²SCAN+rVV10 at 450 eV on a 1×1 k-mesh shifted off Γ began to relax 23 of their low structures, and went on with 8, of which 3 had the full settings. A potential also chose some of the relaxations' steps, but every structure here ends on DFT's own forces (at most 0.06 eV/Å, or 0.08 in the other relaxed methods).", "definitions": "A cluster is heaped if an atom sits on top of others, or stands over 1.2 Å above one and clearly further from the slab, so an upright one counts. Any other is called flat, and can be tilted, puckered or even three-dimensional. Either may be a saddle. One under which a bond of the slab has parted counts apart, as reacted. Reactions, alloying and defects weren't searched for. But for their difference, the energies are of the lower of flat and heaped, and a positive binding is a gain.", "known_errors": "This method missed our own marks against measurements. In r²SCAN+rVV10, dimers' binding on metals had a median error of 47% (0.09 eV; always guessing the measured median gives 34%), too strong in 6 of 14, with the right sign in 10 of 11 changes over 0.1 eV. Lone atoms' binding, nearly all on metals, had a median error of 26% (0.53 eV; always guessing the measured median gives 15%), too strong in 21 of 26, with the right sign in 48 of 62 changes over 0.1 eV. Whether the flat cluster of six is the lower gave the observed wetting in 50 of 59 pairs, and wrongly said 'wets' in 9 and 'does not wet' in 0, while guessing that metals alone are wetted gets 50. No nitride, silica or passivated face was among these. A search of twice the effort from another seed, on 25 random pairs of this sort, ended over 0.1 eV lower for 8 of 129 structures and as much higher for 1 (by at most 1.2 eV, or 11% of that one's binding against free atoms). It found 6 forms that the first hadn't, and missed 3. With a denser mesh (and a metal one layer thicker) or a wider sheet, the binding per atom of 12 clusters of four against free atoms moved by at most 0.09 eV (2%). Heaped less flat moved by at most 0.11 eV (10% of its mean size), but for one case whose new search missed the lowest heap, by 2.0 eV.", "doubts": ["Some of these results are doubtful; see the notes after them."], "energies_eV": {"heaped less flat, for the whole cluster (positive if flat is lower)": {"r²SCAN+rVV10": 0.37, "PBEsol": 0.56, "rev-vdW-DF2": 0.28}, "binding per atom, against lone adatoms": {"r²SCAN+rVV10": 0.15, "PBEsol": 0.16, "rev-vdW-DF2": 0.14}, "binding of the last atom, against a lone adatom": {"r²SCAN+rVV10": 0.26, "PBEsol": 0.27, "rev-vdW-DF2": 0.24}, "energy per atom over the bulk metal": {"r²SCAN+rVV10": 1.7, "PBEsol": 1.5, "rev-vdW-DF2": 1.56}, "binding per atom, against free atoms": {"r²SCAN+rVV10": 3.14, "PBEsol": 3.96, "rev-vdW-DF2": 3.31}, "binding against two clusters, of 3 and 2 atoms": {"r²SCAN+rVV10": 0.35, "PBEsol": 0.35, "rev-vdW-DF2": 0.32}}, "agreement_on_the_sign": {"heaped less flat, for the whole cluster (positive if flat is lower)": "all 3 methods agree", "binding per atom, against lone adatoms": "all 3 methods agree"}, "structures_in_r²SCAN+rVV10": {"surface_cell_ang": [[12.68, 0.0], [6.34, 10.98]], "flat": {"shape": "planar", "raised_atoms": 0, "distances_between_neighbours_ang": [3.0, 3.0, 3.02, 3.02, 3.08, 3.09, 3.09], "each_atom's_nearest_in_the_slab_ang": ["S 2.06, S 2.10, S 2.18", "S 2.06, S 2.10, S 2.18", "S 2.07, S 2.13, S 2.13", "S 2.08, S 2.08, S 2.16", "S 2.08, S 2.08, S 2.16"], "heights_over_the_clean_slab's_highest_atom_but_H_ang": [1.02, 1.02, 1.04, 1.01, 1.01], "largest_move_of_a_slab_atom_but_H_ang": 0.08, "bader_charge_e": 1.58, "atoms'_Hirshfeld_moments_muB": [0.0, 0.0, 0.0, 0.0, 0.0], "moment_of_the_cell_muB": 0.0, "highest_filled_and_lowest_empty_level_on_the_mesh_from_the_vacuum_eV": [-4.92, -3.55], "binding_within_the_cluster_lifted_off_and_frozen_eV": 5.32, "binding_of_that_frozen_cluster_to_the_slab_eV": 10.4, "distance_to_its_periodic_image_ang": 6.5, "atoms_from_its_middle_ang": ["Ni -0.57 2.11 0.00", "Ni -2.12 -0.56 0.00", "Ni 0.88 -0.51 0.02", "Ni 2.45 2.15 -0.01", "Ni -0.64 -3.19 -0.01"], "nearest_slab_atoms_ang": ["S -0.63 0.37 -1.09", "S 0.94 3.19 -0.99", "S -2.29 -2.41 -0.99", "S 1.02 -2.39 -0.97", "S 2.58 0.31 -0.97", "S -0.63 -5.14 -0.94", "S 4.14 3.12 -0.94", "S -3.82 0.38 -0.97", "S -2.24 3.12 -0.97", "W 2.54 2.20 -2.60", "W -0.63 -3.30 -2.60", "W -2.25 -0.56 -2.64", "W -0.64 2.23 -2.64", "W 0.97 -0.56 -2.64"]}, "heaped": {"shape": "three-dimensional", "raised_atoms": 1, "distances_between_neighbours_ang": [2.33, 2.33, 2.35, 2.95, 2.98, 2.98, 3.07, 3.07], "each_atom's_nearest_in_the_slab_ang": ["S 2.11, S 2.11, S 2.22", "S 3.27", "S 2.09, S 2.14, S 2.21", "S 2.09, S 2.14, S 2.21", "S 2.06, S 2.13, S 2.13"], "heights_over_the_clean_slab's_highest_atom_but_H_ang": [1.07, 2.66, 1.07, 1.07, 1.0], "largest_move_of_a_slab_atom_but_H_ang": 0.08, "bader_charge_e": 1.18, "atoms'_Hirshfeld_moments_muB": [-0.1, 0.8, -0.1, -0.1, -0.1], "moment_of_the_cell_muB": 0.0, "highest_filled_and_lowest_empty_level_on_the_mesh_from_the_vacuum_eV": [-4.21, -3.95], "binding_within_the_cluster_lifted_off_and_frozen_eV": 7.63, "binding_of_that_frozen_cluster_to_the_slab_eV": 7.72, "distance_to_its_periodic_image_ang": 8.5, "atoms_from_its_middle_ang": ["Ni 0.00 -2.44 -0.30", "Ni 0.00 -0.71 1.28", "Ni -1.47 0.15 -0.30", "Ni 1.47 0.15 -0.30", "Ni 0.00 2.85 -0.38"], "nearest_slab_atoms_ang": ["S 0.00 1.09 -1.45", "S 1.66 -1.69 -1.36", "S -1.66 -1.69 -1.37", "S 1.62 3.86 -1.33", "S -1.62 3.86 -1.33", "S -3.20 1.10 -1.32", "S 3.20 1.10 -1.32", "S 0.00 -4.43 -1.29", "W 0.00 2.95 -2.98", "W 0.00 -2.59 -2.95", "W -1.62 0.16 -2.98", "W 1.62 0.16 -2.98"]}}, "lone_adatom": {"binding_against_the_free_atom_eV": {"r²SCAN+rVV10": 2.99, "PBEsol": 3.8, "rev-vdW-DF2": 3.17}, "in_r²SCAN+rVV10": {"each_atom's_nearest_in_the_slab_ang": ["S 2.10, S 2.10, S 2.10"], "heights_over_the_clean_slab's_highest_atom_but_H_ang": [0.95], "largest_move_of_a_slab_atom_but_H_ang": 0.08, "bader_charge_e": 0.38, "atoms'_Hirshfeld_moments_muB": [0.0], "moment_of_the_cell_muB": 0.0, "highest_filled_and_lowest_empty_level_on_the_mesh_from_the_vacuum_eV": [-5.48, -3.55]}}, "free_atom's_unpaired_electrons": {"r²SCAN+rVV10": 2.0, "PBEsol": 2.0, "rev-vdW-DF2": 2.0, "HSE06+D3(BJ)": 2.0}, "bulk_metal_cohesive_energy_eV": {"r²SCAN+rVV10": 4.85, "PBEsol": 5.46, "rev-vdW-DF2": 4.88}, "clean_slab_in_r²SCAN+rVV10": {"band_edges_from_the_vacuum_on_a_3x3_mesh_through_Gamma_eV": [-5.95, -3.98]}, "other_runs": "Those of the lone adatom, the clean slab and the other references are in this pair's record of two atoms, and each smaller cluster's in its own.", "notes_on_the_results": {"doubts": ["The program questioned the state or energy of the lone adatom in HSE06+D3(BJ) (dispersion_reference_change) and the free atom in rev-vdW-DF2 (unfinished_search)."]}, "run_times": ["relaxations with a learned potential, and not DFT, 5 runs (53 atoms): 1 to 21 s each on one shared H100.", "search for a cluster's structures on the learned potential PET-MAD-S v1.6.0 (53 atoms): 186 s on 8 vCPUs (AMD EPYC).", "search for a cluster's structures on the learned potential PET-OMat-S v1.0.0 (53 atoms): 158 s on 8 vCPUs (AMD EPYC).", "r²SCAN+rVV10 points of a first look at a cluster, in the DFT code, 12 runs (53 atoms): 73 to 253 s each on 8 vCPUs (AMD EPYC, AMD EPYC 9755, Intel Xeon).", "r²SCAN+rVV10 points of a first look at a cluster (first steps chosen on PET-MAD-S v1.6.0, corrected to them), in the DFT code, 5 runs (53 atoms): 83 to 166 s each on 8 vCPUs (AMD EPYC, Intel Xeon).", "r²SCAN+rVV10 points of a first look at a cluster (first steps chosen on PET-OMat-S v1.0.0, corrected to them), in the DFT code, 6 runs (53 atoms): 80 to 236 s each on 8 vCPUs (AMD EPYC, AMD EPYC 9755, Intel Xeon).", "r²SCAN+rVV10 points that relax a cluster (first steps chosen on PET-OMat-S v1.0.0, corrected to them), in the DFT code, 3 runs (53 atoms): 26 to 82 s each on 8 vCPUs (AMD EPYC, AMD EPYC 9755).", "r²SCAN+rVV10 points that relax a cluster, in the DFT code, 3 runs (53 atoms): 119 to 529 s each on 8 vCPUs (AMD EPYC, AMD EPYC 9755).", "r²SCAN+rVV10 points that relax a cluster (first steps chosen on PET-MAD-S v1.6.0, corrected to them), in the DFT code, 2 runs (53 atoms): 189 to 338 s each on 8 vCPUs (AMD EPYC, Intel Xeon).", "r²SCAN+rVV10 points that relax a cluster, with the search for lower states (first steps chosen on PET-OMat-S v1.0.0, corrected to them), in the DFT code (53 atoms): 531 s on 16 vCPUs (Intel Xeon).", "r²SCAN+rVV10 points that relax a cluster, with the search for lower states (first steps chosen on PET-MAD-S v1.6.0, corrected to them), in the DFT code, 2 runs (53 atoms): 319 to 2,168 s each on 16 vCPUs (AMD EPYC, Intel Xeon).", "PBEsol points that relax a cluster, with the search for lower states (first steps chosen on PET-OMat-S v1.0.0, corrected to them), in the DFT code (53 atoms): 103 s on 16 vCPUs (AMD EPYC 9755).", "rev-vdW-DF2 points that relax a cluster, with the search for lower states (first steps chosen on PET-OMat-S v1.0.0, corrected to them), in the DFT code (53 atoms): 406 s on 16 vCPUs (Intel Xeon).", "r²SCAN+rVV10 single points of a cluster lifted off its slab, with the search for lower states, in the DFT code, 2 runs (5 atoms): 596 to 644 s each on 8 vCPUs (AMD EPYC).", "PBEsol points that relax a cluster, with the search for lower states (first steps chosen on PET-MAD-S v1.6.0, corrected to them), in the DFT code (53 atoms): 165 s on 16 vCPUs (AMD EPYC).", "rev-vdW-DF2 points that relax a cluster, with the search for lower states (first steps chosen on PET-MAD-S v1.6.0, corrected to them), in the DFT code (53 atoms): 406 s on 16 vCPUs (Intel Xeon)."]}